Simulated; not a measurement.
{"title": "Diffusion of Ge through NiSi, as an interstitial", "series": ["Ge in silicides, between the sites", "Guests in NiSi, between the sites"], "method": "Plane-wave PAW DFT in our DFT code, in a neutral periodic cell of the ideal crystal, of fixed size, at 0 K, with no zero-point energy or spin–orbit coupling. The learned potential PET-MAD-S 1.6 proposed starting structures, and gives none of the values. r²SCAN relaxed them with quicker settings: a 2×2×2 k-mesh, a smearing of 0.2 eV, coarser grids, larger cores for a host's late metals, and plane waves that fade out around 390 eV. r²SCAN's energies are single points at those structures, on a 6×6×6 mesh (interpolated from a coarser one) with that cutoff at 510 eV and a search for lower electronic and magnetic states, and are extrapolated from a smearing of 0.1 eV to none. PBEsol, RPBE and optB86b-vdW gave single points on the coarse mesh, with spin only where r²SCAN has moments and with those structures stretched to each one's own lattice, and take r²SCAN's correction for the mesh.", "search": "The potential found 34 forms and tried 102 paths between them. r²SCAN then made 34 relaxations, screened the saddles that could matter by single points, and made 14 climbing-image elastic bands, from bent starts. No saddle's vibrations were calculated. The search lets the guest push out a host atom that stays near, but adds no other defect to the ideal crystal. This is diffusion through the perfect lattice, while in a real film grain boundaries are often much faster.", "definitions": "The migration barrier is the highest saddle of the lowest path found on which the guest can travel without end, over the defect's lowest form. The highest saddle over the guest's own element is the solution energy plus the barrier. The guest comes from diamond-cubic Ge. A relaxation volume is by how much the defect would swell the crystal at a fixed shape (which the bulk modulus also assumes), and directions are on the conventional cell's three axes.", "known_errors": "Interstitials' barriers in compounds haven't been checked against measurements. In tests, a final mesh 1.6 times as dense moved 9 barriers by 0.01 eV on average (0.4% of their size, and 0.03 eV at most), and 21 vacancies' formation energies by 0.03 eV on average (1.4% of their size, and 0.13 eV at most). Cells of twice the size moved 14 barriers by 0.09 eV on average (3.0% of their size, and 0.39 eV at most), and 12 vacancies' formation energies by 0.07 eV on average (2.3% of their size, and 0.29 eV at most). VASP in our DFT code's place moved 7 barriers by 0.01 eV on average (0.3% of their size, and 0.02 eV at most), and 4 vacancies' formation energies by 0.01 eV on average (0.3% of their size, and 0.02 eV at most). The search can miss a lower path or form. Of 53 routes that a test searched again, twice as hard and with other potentials, 4 ended with a saddle or a resting form over 0.1 eV lower, and 2 with one that much higher, by up to 23% of the barrier. ", "host": {"name": "NiSi", "structure": "MnP type", "space_group": "Pnma (62)", "r²SCAN lattice constants, Å": [5.113, 3.343, 5.57], "r²SCAN bulk modulus, GPa": 182, "supercell": "96 sites, at least 11.14 Å from their images", "formation energy, eV per atom": {"r²SCAN": -0.47, "PBEsol": -0.59, "RPBE": -0.46, "optB86b-vdW": -0.49}, "r²SCAN mean Bader charges, e": {"Ni": -0.53, "Si": 0.53}, "r²SCAN chemical potentials, in eV from the pure elements'": {"Ni-rich": {"Ni": 0.0, "Si": -0.95}, "Si-rich": {"Ni": -0.95, "Si": 0.0}}}, "values": {"migration barrier, eV": {"r²SCAN": 1.55, "PBEsol": 1.47, "RPBE": 1.49, "optB86b-vdW": 1.55}, "solution energy, eV": {"r²SCAN": 3.53, "PBEsol": 3.32, "RPBE": 3.23, "optB86b-vdW": 3.3}, "highest saddle over the guest's own element, eV": {"r²SCAN": 5.07, "PBEsol": 4.78, "RPBE": 4.72, "optB86b-vdW": 4.85}, "directions": "That barrier is for travel along [0 1 0] or any equivalent.", "migration barrier in all three dimensions, eV": {"r²SCAN": 1.86, "PBEsol": 1.76, "RPBE": 1.72, "optB86b-vdW": 1.79}, "with the guest never resting on a host atom's site": {"lowest such form over the lowest of all, eV": {"r²SCAN": 1.35, "PBEsol": 1.34, "RPBE": 1.3, "optB86b-vdW": 1.41}, "migration barrier from that form, eV": {"r²SCAN": 0.58, "PBEsol": 0.48, "RPBE": 0.43, "optB86b-vdW": 0.52}}, "agreement": "r²SCAN, PBEsol, RPBE and optB86b-vdW put the migration barrier from 1.47 to 1.55 eV, a spread of 5% of r²SCAN's value."}, "rates": {"about": "Each is log₁₀ of a rate in s⁻¹, as ν exp(−E/kT) with that functional's energy. ν is 3.6 THz, the frequency in a sine-shaped well of the limiting hop's r²SCAN height, length and mass. That leaves out the entropy and the number of equivalent hops, which can add two or more decades, and an error of 0.1 eV is 0.75 decades at 400 °C.", "one interstitial's passages over the highest saddle": {"100 °C": {"r²SCAN": -8.3, "PBEsol": -7.3, "RPBE": -7.6, "optB86b-vdW": -8.4}, "400 °C": {"r²SCAN": 1.0, "PBEsol": 1.6, "RPBE": 1.4, "optB86b-vdW": 1.0}, "800 °C": {"r²SCAN": 5.3, "PBEsol": 5.7, "RPBE": 5.6, "optB86b-vdW": 5.3}}}, "the lowest form, in r²SCAN": {"form": "The guest is on a site of Si, 0.31 Å from its centre. An atom of Si (2.8 Å from the guest) stands on a site of Ni. An atom of Ni (2.2 Å from the guest) lies off the sites, 2.14 Å from an atom of Si.", "guest's nearest atoms' distances, Å": {"Ni": [2.19, 2.24, 2.3, 2.41, 2.46, 2.58], "Si": [2.56, 2.78]}, "guest's Bader charge, e": 0.23, "guest's Bader volume, Å³": 13.1, "guest's moment, μB": 0.0, "relaxation volume, Å³": 21.7, "atoms around the guest (x y z from it, Å)": "Ni -0.37 2.00 0.83; Ni 1.06 -1.47 -1.32; Ni -1.64 -1.50 -0.59; Ni -1.71 0.16 1.69; Ni 0.91 0.31 2.27; Si 1.92 -1.38 0.98; Ni 0.93 2.03 -1.29; Si -1.68 2.01 -0.93; Si 1.92 1.99 0.98; Si 0.06 -3.05 0.04; Si 2.57 0.32 -1.83; Si -2.52 0.12 -1.95; Si -0.68 -1.42 -2.79; Si -0.68 -1.42 2.89; Ni 0.91 0.26 -3.36"}, "the highest saddle, in r²SCAN": {"on a hop in which": "an atom of Si moves 1.15 Å and an atom of Si moves 1.15 Å", "guest's nearest atoms' distances, Å": {"Si": [2.3, 2.33, 2.33, 2.36], "Ni": [2.34, 2.36, 2.36, 2.41, 2.41, 2.42]}, "guest's Bader charge, e": -0.4, "guest's Bader volume, Å³": 12.8, "guest's moment, μB": 0.0, "relaxation volume, Å³": 21.6, "atoms around the guest (x y z from it, Å)": "Si -2.27 0.01 -0.33; Si 0.25 1.89 1.34; Si 0.26 -1.88 1.36; Ni 1.73 0.01 1.58; Ni -0.88 -1.70 -1.37; Si 0.88 0.00 -2.19; Ni -0.88 1.71 -1.37; Ni -0.87 0.01 2.25; Ni 1.67 -1.63 -0.62; Ni 1.67 1.64 -0.62; Si 3.38 0.01 -0.01"}, "path": {"about": "Energies here are r²SCAN's with the quicker settings, over form A, which is the lowest with the final ones. These hops can be repeated without end, and each round advances the guest by 3.34 Å along [0 1 0] on average.", "forms": {"A": {"energy, eV": 0.0, "form": "The guest is on a site of Si, 0.31 Å from its centre. An atom of Si (2.8 Å from the guest) stands on a site of Ni. An atom of Ni (2.2 Å from the guest) lies off the sites, 2.14 Å from an atom of Si."}, "B": {"energy, eV": 0.64, "form": "The guest is on a site of Si, 0.38 Å from its centre. An atom of Si (2.3 Å from the guest) lies off the sites, 2.25 Å from an atom of Ni."}, "C": {"energy, eV": 0.47, "form": "The guest is on a site of Si, 0.03 Å from its centre. An atom of Si (3.9 Å from the guest) lies off the sites, 2.24 Å from an atom of Ni."}, "D": {"energy, eV": 0.74, "form": "The guest is on a site of Si, 0.33 Å from its centre. An atom of Si (2.3 Å from the guest) lies off the sites, 2.23 Å from an atom of Ni."}, "E": {"energy, eV": 1.3, "form": "The guest lies off the sites, 1.47 Å from the nearest. Empty or shared site: Si (1.5 Å from the guest). An atom of Si (2.4 Å from the guest) lies off the sites, 2.17 Å from an atom of Ni."}}, "hops": [{"from": "B", "to": "C", "in which": "an atom of Si moves 1.79 Å and an atom of Si moves 1.72 Å", "top, eV": 0.96}, {"from": "C", "to": "D", "in which": "an atom of Si moves 1.85 Å and an atom of Si moves 1.82 Å", "top, eV": 1.35}, {"from": "D", "to": "E", "in which": "the guest moves 1.34 Å", "top, eV": 1.33}, {"from": "E", "to": "E", "in which": "an atom of Si moves 1.15 Å and an atom of Si moves 1.15 Å", "top, eV": 1.5}, {"from": "E", "to": "D", "in which": "the guest moves 1.34 Å", "top, eV": 1.33}, {"from": "D", "to": "C", "in which": "an atom of Si moves 1.85 Å and an atom of Si moves 1.82 Å", "top, eV": 1.35}, {"from": "C", "to": "B", "in which": "an atom of Si moves 1.79 Å and an atom of Si moves 1.72 Å", "top, eV": 0.96}]}, "run_times": ["r²SCAN relaxation of the perfect supercell, in our DFT code (96 atoms): 26 s on 16 vCPUs (AMD EPYC).", "r²SCAN single points at the full cutoff, on the fine mesh with a search for lower electronic states, and on the coarse mesh, in our DFT code, 9 runs (96 to 97 atoms): 934 to 1,690 s each on 16 vCPUs (AMD EPYC, AMD EPYC 9755, Intel Xeon).", "single points in PBEsol, RPBE, optB86b-vdW, in our DFT code, 2 runs (96 to 97 atoms): 66 to 1,004 s each on 8 vCPUs (AMD EPYC).", "relaxations of a reference crystal or molecule in each functional, in our DFT code, 8 runs (1 to 8 atoms): 6 to 66 s each on 8 vCPUs (AMD EPYC).", "a search for forms and paths with the learned potential PET-MAD-S 1.6, which only proposes structures, 2 runs (97 atoms): 699 to 2,468 s each on 8 vCPUs (AMD EPYC, Intel Xeon).", "a stretch of the search for the lowest path, which is many r²SCAN relaxations and elastic bands, in our DFT code (97 atoms): 2,219 s on 16 vCPUs (AMD EPYC)."]}